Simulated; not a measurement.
{"series": "Adsorption of ammonia and the primary amines, RNH2, on bare monoclinic HfO₂(-111), beyond DFT", "what_changes": "the group R", "about": "These values are gathered from the members' own records, and the series may have further members that aren't given here. A pair of members is compared in the methods that have both. The methods disagree on it if two put it in opposite orders, each by more than any stated margin, and it's otherwise too close to tell if one is within that margin. Signs are counted likewise. A percentage is null where the mean size is within the margin. Agreement between methods doesn't show that they're right.", "quantities": [{"quantity": "adsorption energy, in eV", "methods_and_checks": ["Plane-wave PAW DFT, with one adsorbate in a periodic slab's cell. A learned potential proposed the poses, r²SCAN+rVV10 relaxed the best, and the other functionals took its lowest structure, which they relaxed again on metals and left as it was elsewhere, so another form may be lower in them. Each value is for the lowest structure found in which the adsorbate stays whole, counted from the clean slab and the free adsorbate, and is negative for binding. A member that reacted in every start, or in effect in its lowest structure, is missing. Reactions weren't searched for and no barrier was calculated, so a member with no remark on a lower product may be only metastable too. Members can also differ in their cell, as each one's coverage shows, and unlike surfaces in their slab's thickness and in how fully they're ended. The methods beyond DFT are single points on r²SCAN+rVV10's structures. The RPA takes the whole slab and PBEsol's orbitals, and rSE adds renormalised single excitations. A CCSD(T)-corrected value is RPA+rSE's on the slab, or failing that r²SCAN+rVV10's, plus CCSD(T)'s difference from it on a capped cluster."], "members": [{"member": "NH3", "note": "0.8 per nm²; N bonded to the surface's Hf at 2.35 Å, hydrogen-bonded; in RPA+rSE its class is unchecked against measurements", "RPA+rSE": -1.43, "RPA": -1.33, "r²SCAN+rVV10": -1.43, "rev-vdW-DF2": -1.29, "RPBE-D3": -1.21, "HSE06-D3": -1.39, "ωB97M-V": -1.44}, {"member": "MeNH2", "note": "0.8 per nm²; N bonded to the surface's Hf at 2.34 Å, hydrogen-bonded; in RPA+rSE its class is unchecked against measurements", "RPA+rSE": -1.61, "RPA": -1.47, "r²SCAN+rVV10": -1.61, "rev-vdW-DF2": -1.44, "RPBE-D3": -1.39, "HSE06-D3": -1.59, "ωB97M-V": -1.63}, {"member": "aniline", "note": "0.8 per nm²; N bonded to the surface's Hf at 2.44 Å, hydrogen-bonded; in RPA+rSE its class is unchecked against measurements", "RPA+rSE": -1.84, "RPA": -1.64, "r²SCAN+rVV10": -1.79, "rev-vdW-DF2": -1.52, "RPBE-D3": -1.53, "HSE06-D3": -1.9, "ωB97M-V": -1.96}], "agreement": {"margin": 0.05, "all methods": {"on_each_member's_sign": {"agree": 3, "disagree": 0}, "on_each_pair's_order": {"agree": 3, "disagree": 0}}, "RPA against RPA+rSE": {"on_each_member's_sign": {"agree": 3, "disagree": 0}, "on_each_pair's_order": {"agree": 3, "disagree": 0}, "mean_difference": 0.147, "mean_absolute_difference_as_percent_of_the_mean_size": 9.0, "mean_absolute_difference_in_changes_between_members_as_percent_of_their_mean_size": 24.4}, "r²SCAN+rVV10 against RPA+rSE": {"on_each_member's_sign": {"agree": 3, "disagree": 0}, "on_each_pair's_order": {"agree": 3, "disagree": 0}, "mean_difference": 0.0167, "mean_absolute_difference_as_percent_of_the_mean_size": 1.0, "mean_absolute_difference_in_changes_between_members_as_percent_of_their_mean_size": 12.2}, "rev-vdW-DF2 against RPA+rSE": {"on_each_member's_sign": {"agree": 3, "disagree": 0}, "on_each_pair's_order": {"agree": 3, "disagree": 0}, "mean_difference": 0.21, "mean_absolute_difference_as_percent_of_the_mean_size": 12.9, "mean_absolute_difference_in_changes_between_members_as_percent_of_their_mean_size": 43.9}, "RPBE-D3 against RPA+rSE": {"on_each_member's_sign": {"agree": 3, "disagree": 0}, "on_each_pair's_order": {"agree": 3, "disagree": 0}, "mean_difference": 0.25, "mean_absolute_difference_as_percent_of_the_mean_size": 15.4, "mean_absolute_difference_in_changes_between_members_as_percent_of_their_mean_size": 22.0}, "HSE06-D3 against RPA+rSE": {"on_each_member's_sign": {"agree": 3, "disagree": 0}, "on_each_pair's_order": {"agree": 3, "disagree": 0}, "mean_difference": 0.0, "mean_absolute_difference_as_percent_of_the_mean_size": 2.5, "mean_absolute_difference_in_changes_between_members_as_percent_of_their_mean_size": 24.4}, "ωB97M-V against RPA+rSE": {"on_each_member's_sign": {"agree": 3, "disagree": 0}, "on_each_pair's_order": {"agree": 3, "disagree": 0}, "mean_difference": -0.05, "mean_absolute_difference_as_percent_of_the_mean_size": 3.1, "mean_absolute_difference_in_changes_between_members_as_percent_of_their_mean_size": 26.8}}}]}